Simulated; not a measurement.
{"formula": "SnTa3Se6", "space_group": "P6_3/mcm", "property": "Bader charges", "method": {"name": "r²SCAN, with Bader's analysis of the density", "program": "our DFT code", "known_error": "In our tests on over 100 crystals, our DFT code's and VASP's mean charges of an element differed by 0.01 e in the median, and by about 0.3 e at most, in perchlorates, where our DFT code's match a calculation with all the electrons."}, "notes": ["A Bader charge is not an oxidation state: in a salt it's usually smaller, and in an alloy it also counts how the atoms share the space.", "Our own script averages the atoms' charges, and gives any maximum of the density on a bond between two like atoms of a non-metal or metalloid to those atoms.", "Electrons between the atoms, as in an electride, count as an atom's unless the density has a maximum there.", "The values leave out spin–orbit coupling."], "structure": {"cell": {"a": 6.034, "c": 15.178}, "sites": [["Sn", "2b", 0, 0, 0], ["Ta", "2a", 0, 0, 0.25], ["Ta", "4c", "1/3", "2/3", 0.25], ["Se", "12k", 0.3368, 0, 0.1412]], "relaxed_in": "r²SCAN", "starting_structure": "a guess, made by putting other elements into another crystal's structure, and relaxing or resizing it with learned potentials"}, "values": {"mean_charges_e": {"Sn": 1.02, "Ta": 1.52, "Se": -0.93}, "mean_basin_volumes_Å3": {"Sn": 25.9, "Ta": 14.5, "Se": 28.0}}, "ground_state": {"method": "r²SCAN", "program": "our DFT code", "energy_above_hull_meV_per_atom": 7, "magnetic_order": "none"}, "run_times": {"this_property": ["Our DFT code, r²SCAN single point with Bader charges (20 atoms, 256 k-points): 24 s on 16 vCPUs (Intel Xeon)."]}}